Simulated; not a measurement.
{"formula": "Ra2Pb3O8", "space_group": "C2/m", "property": "Bader charges", "method": {"name": "r²SCAN, with Bader's analysis of the density", "program": "our DFT code", "known_error": "In our tests on over 100 crystals, our DFT code's and VASP's mean charges of an element differed by 0.01 e in the median, and by about 0.3 e at most, in perchlorates, where our DFT code's match a calculation with all the electrons."}, "notes": ["A Bader charge is not an oxidation state: in a salt it's usually smaller, and in an alloy it also counts how the atoms share the space.", "Our own script averages the atoms' charges, and gives any maximum of the density on a bond between two like atoms of a non-metal or metalloid to those atoms.", "The values leave out spin–orbit coupling.", "The remaining notes are on the crystal's structure and ground state.", "Nearly all the compounds of Ra from which the hull is built are copies of like elements' compounds, so a missing competing phase is likelier than usual.", "The gap in r²SCAN is typically 20 to 30% too narrow, by our tests."], "values": {"mean_charges_e": {"Ra": 1.67, "Pb": 2.07, "O": -1.19}, "mean_basin_volumes_Å3": {"Ra": 31.1, "Pb": 14.7, "O": 16.7}}, "structure": {"cell": {"a": 13.044, "b": 6.838, "c": 5.74, "beta": 110.4}, "sites": [["Ra", "4i", 0.2829, 0, 0.8312], ["Pb", "2a", 0, 0, 0], ["Pb", "4h", 0, 0.2594, 0.5], ["O", "4i", 0.0938, 0, 0.405], ["O", "4i", 0.393, 0, 0.5147], ["O", "8j", 0.0962, 0.2162, 0.8874]], "relaxed_in": "r²SCAN", "starting_structure": "a guess, made by putting other elements into another crystal's structure, with its cell estimated from like compounds, by learned potentials and a fit to DFT's volumes"}, "ground_state": {"method": "r²SCAN", "program": "our DFT code", "energy_above_hull_meV_per_atom": 9, "magnetic_order": "none"}, "run_times": {"this_property": ["Our DFT code, r²SCAN single point with Bader charges (13 atoms, 189 k-points): 15 s on 16 vCPUs (Intel Xeon)."]}}